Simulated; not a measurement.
{"property": "segregation of a dopant, solute or vacancy to a planar fault", "host": "Si", "host_structure": "diamond-cubic", "fault": "intrinsic stacking fault on (1 1 1)", "guest": "Se on a site of Si, neutral", "series": ["Guests on sites of Si at the intrinsic stacking fault on (1 1 1) in diamond-cubic Si"], "definition": "A segregation energy is that of the cell with the guest at a site, less that with it at the reference, 12.2 Å from the fault's middle. A negative one means that the fault binds the guest. The record is for this charge alone, which needn't be the stable one.", "method": "r²SCAN in VASP 6.6.1, with plane waves and PAW, in a fixed periodic cell of 192 sites, in which the faults lie 25 Å apart and the guest 13.3 Å from its images. The learned potential PET-MAD, which knows no charge, relaxed 24 starts, with the guest or its neighbours pushed off each site. r²SCAN relaxed every atom, from each ideal site, and from six pushes of the guest or a neighbour, shaken and without symmetry. It took the PAW files Si and Se, and our own optimiser moved the atoms. Any Bader charges are critic2's, on VASP's grid, and any moments are within the PAW spheres. The plane waves had a cutoff of 350 eV, with Gaussian smearing of 0.01 eV, and energies are taken to zero width. The k-mesh was 2×2×1, shifted off Γ. Each final structure was run with and without spin, unless it had closed shells and a gap of over 0.4 eV, and the lower state kept. HSE06 and PBEsol repeated the main sites as single points on r²SCAN's structures, at 350 and 350 eV. The structures were scaled by 0.999 for PBEsol, which brings the pure host to that functional's own volume. HSE06 began from r²SCAN's spin, at the one k-point (¼, ¼, ¼) and with a coarser grid for the orbitals, and its energies add r²SCAN's change from those to its own mesh and grid. There is no spin–orbit coupling, and no vibration or temperature. Neighbours are listed out to 2.87 Å, or to 1.22 times the nearest one's distance if that is more. The clean fault's and the perfect crystal's values are from smaller cells, with their own meshes and cutoffs.", "known_errors": "No segregation energy has been checked against a measurement. Wider or longer cells moved ten guests' energies by 0.003 eV (3%) on average, and at most by 0.019. A search with about three times the starts, and harder shakes, changed one of 32 cases drawn at random by over 0.01 eV: an interstitial H, by 0.08. None of those guests had a lone pair. Any checks and tests that are quoted were made in another program, our DFT code, on like cells. On 33 cases in semiconductors, the two programs' segregation energies differed on average by 0.005 eV (2%) in r²SCAN and 0.004 (2%) in HSE06, and at most by 0.04 of 1.5 eV.", "segregation_energy_on_the_site_nearest_the_fault's_middle_eV": {"r2SCAN": -0.178, "HSE06": -0.181, "PBEsol": -0.163}, "agreement": "The methods agree on the sign. They span 0.018, or 10% of their mean size.", "sites": [{"height_ang": -0.4, "segregation_energy_eV": {"r2SCAN": -0.178, "HSE06": -0.181, "PBEsol": -0.163}, "r2SCAN": {"without_the_guest": {"stacking": "hexagonal", "neighbours_ang": "3 Si at 2.358, 1 Si at 2.372"}, "neighbours_ang": "1 Si at 2.541, 2 Si at 2.546, 1 Si at 2.555", "move_off_the_site_ang": 0.0, "bader_charge_e": -0.8, "gap_on_a_mesh_that_misses_the_band_edges_eV": 0.35}}, {"height_ang": -2.77, "segregation_energy_eV": {"r2SCAN": 0.076, "HSE06": 0.061, "PBEsol": 0.075}, "r2SCAN": {"without_the_guest": {"stacking": "hexagonal", "neighbours_ang": "3 Si at 2.357, 1 Si at 2.372"}, "neighbours_ang": "1 Si at 2.527, 1 Si at 2.548, 2 Si at 2.555", "move_off_the_site_ang": 0.01, "bader_charge_e": -0.8, "gap_on_a_mesh_that_misses_the_band_edges_eV": 0.19}}, {"height_ang": -3.56, "segregation_energy_eV": {"r2SCAN": -0.099}, "r2SCAN": {"without_the_guest": {"stacking": "cubic", "neighbours_ang": "4 Si at 2.356"}, "neighbours_ang": "1 Si at 2.518, 3 Si at 2.559", "move_off_the_site_ang": 0.0, "bader_charge_e": -0.8, "gap_on_a_mesh_that_misses_the_band_edges_eV": 0.33}}, {"height_ang": -5.91, "segregation_energy_eV": {"r2SCAN": 0.053}, "r2SCAN": {"without_the_guest": {"stacking": "cubic", "neighbours_ang": "4 Si at 2.355"}, "neighbours_ang": "1 Si at 2.513, 3 Si at 2.556", "move_off_the_site_ang": 0.0, "bader_charge_e": -0.8, "gap_on_a_mesh_that_misses_the_band_edges_eV": 0.24}}, {"height_ang": -9.84, "segregation_energy_eV": {"r2SCAN": -0.005}, "r2SCAN": {"without_the_guest": {"stacking": "cubic", "neighbours_ang": "4 Si at 2.355"}, "neighbours_ang": "4 Si at 2.548", "move_off_the_site_ang": 0.0, "bader_charge_e": -0.8, "gap_on_a_mesh_that_misses_the_band_edges_eV": 0.26}}, {"height_ang": -12.19, "role": "the reference", "stands_at_eV": 0.0, "r2SCAN": {"without_the_guest": {"stacking": "cubic", "neighbours_ang": "4 Si at 2.355"}, "neighbours_ang": "3 Si at 2.548, 1 Si at 2.551", "move_off_the_site_ang": 0.0, "bader_charge_e": -0.8, "gap_on_a_mesh_that_misses_the_band_edges_eV": 0.25}}], "change_in_the_fault's_energy_for_each_percent_of_those_sites_mJ_per_m2": {"about": "It's an estimate for dilute guests spread at random, with no segregation. One part sums the energies on the 8 atomic planes of Si nearest the fault, and is uncertain by about 0.5, from the reference alone. The other is from the fault's own stress, as each per cent changes the lattice by +0.07%, taken as alike along all axes.", "r2SCAN": -2.8, "its_parts": {"from_the_sites": -3.7, "from_the_lattice": 0.9}}, "relaxation_volume_at_the_reference_from_the_cell's_pressure_r2SCAN_ang3": 4.2, "clean_fault_r2SCAN": {"energy_mJ_per_m2": 55.2, "expansion_along_the_normal_ang": 0.042, "volume_for_each_site_ang3": 20.16}, "perfect_crystal_r2SCAN": {"space_group": "Fd-3m (227)", "unstrained_cell_to_which_the_indices_refer": {"a_ang": 5.44, "b_ang": 5.44, "c_ang": 5.44, "alpha": 90.0, "beta": 90.0, "gamma": 90.0}, "bulk_modulus_at_fixed_shape_and_sites_GPa": 98, "unstrained_gap_on_its_own_denser_mesh_eV": 0.78}, "structures_r2SCAN": {"about": "The atoms are those nearest the guest, in Å from it, with z along the fault's normal.", "cell_ang": [[11.54, -6.663, 0.0], [0.0, 13.325, 0.0], [0.0, 0.0, 25.168]], "at_a_height_of_-0.4_ang": ["Se 0.000 0.000 0.000", "Si 0.002 0.001 -2.541", "Si 2.082 1.201 0.839", "Si -2.081 1.205 0.841", "Si 0.004 -2.412 0.842", "Si -3.875 -0.014 -0.008", "Si 1.929 3.365 -0.009", "Si -1.949 -3.353 -0.008", "Si -1.946 1.124 -3.161", "Si 3.879 -0.014 -0.009", "Si 0.001 -2.249 -3.160", "Si -1.927 3.367 -0.008", "Si 1.950 1.124 -3.162", "Si 1.954 -3.356 -0.008", "Si 1.943 1.120 3.178", "Si -1.941 1.121 3.180", "Si 0.002 -2.245 3.180", "Si 0.001 -0.002 3.929"], "at_the_reference": ["Se 0.000 0.000 0.000", "Si -0.002 0.000 2.546", "Si 2.081 1.201 -0.848", "Si -2.081 1.204 -0.846", "Si 0.003 -2.407 -0.847", "Si 1.946 -1.124 3.150", "Si -1.923 1.111 -3.168", "Si -1.947 -3.345 0.009", "Si -3.870 -0.014 0.010", "Si -0.001 2.248 3.150", "Si 1.924 3.359 0.010", "Si 0.002 -2.223 -3.169", "Si 1.926 1.111 -3.170", "Si 3.871 -0.014 0.010", "Si -1.948 -1.124 3.152", "Si -1.924 3.361 0.010", "Si 1.949 -3.348 0.009"]}, "run_times": ["r²SCAN relaxation of the perfect crystal, in VASP (2 atoms): 40 s on 16 vCPUs (AMD EPYC).", "r²SCAN relaxation of a fault, with single points of it and of the perfect crystal, in VASP (16 atoms): 158 s on 32 vCPUs (AMD EPYC).", "a search of a guest's sites and forms on the learned potential PET-MAD (192 atoms): 110 s on 16 vCPUs (AMD EPYC).", "r²SCAN runs of the wide cell without a guest, in VASP, 2 runs (192 atoms): 463 to 1,831 s each on 32 vCPUs (AMD EPYC).", "r²SCAN relaxation and single point of a guest at one site, in VASP, 42 runs (192 atoms): 1,572 to 3,984 s each on 32 vCPUs (AMD EPYC, Intel Xeon).", "HSE06 single points on r²SCAN's structures, in VASP, 3 runs (192 atoms): 969 to 1,193 s each on 32 vCPUs (AMD EPYC).", "PBEsol search for the perfect crystal's volume, in VASP (2 atoms): 10 s on 16 vCPUs (Intel Xeon).", "PBEsol single points on r²SCAN's structures, in VASP, 3 runs (192 atoms): 572 to 748 s each on 32 vCPUs (AMD EPYC)."]}